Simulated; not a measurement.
{"formula": "AgCr4SnSe8", "space_group": "F-43m", "property": "magnetocrystalline anisotropy and orbital moments", "method": {"name": "r²SCAN with spin–orbit coupling, by second variation with a local stand-in for r²SCAN's exchange–correlation kernel in the spins' response", "program": "dft", "known_error": "We haven't tested its orbital moments against measurements."}, "notes": ["Orbital moments are means over a site's atoms, within atomic spheres, in second variation, and positive where parallel to the atom's spin.", "The finest k-mesh has 125 points, with 175 empty bands and a smearing of 0.1 eV.", "An element's sites are numbered as they come in the structure.", "The remaining notes are on the crystal's structure and ground state.", "Without a U, r²SCAN can turn an insulating sulfide or selenide with moments into a metal, as r²SCAN did GaV₄S₈ in our tests, though most such metals had no gap in HSE06 either.", "r²SCAN can give a metal moments that are too large, or that the real one lacks, and can choose the wrong order."], "structure": {"cell": {"a": 10.845}, "sites": [["Ag", "4a", 0, 0, 0], ["Cr", "16e", 0.6296, 0.6296, 0.6296], ["Sn", "4c", 0.25, 0.25, 0.25], ["Se", "16e", 0.3917, 0.3917, 0.3917], ["Se", "16e", 0.8612, 0.8612, 0.8612]], "relaxed_in": "r²SCAN", "starting_structure": "a guess, made by putting other elements into another crystal's structure, and relaxing or resizing it with learned potentials"}, "values": {"anisotropy_constant_MJ_per_m3": null, "spin_magnetisation_T": 0.43, "orbital_moments_μB": {"spins along a": {"Ag": 0.004, "Cr": -0.006, "Se1": 0.002, "Se2": 0.004}}}, "ground_state": {"method": "r²SCAN", "program": "dft", "energy_above_hull_meV_per_atom": 5, "magnetic_order": "ferromagnetic"}, "notes_on_the_results": {"notes": ["Spin–orbit coupling is added to the collinear state by second variation. In r²SCAN the spin moments within atomic spheres are Ag −0.04, Cr 2.97, Se1 −0.10, Se2 −0.14 μB.", "The crystal and its order are cubic, so to second order in the coupling no direction is favoured. The fourth-order constant that is left isn't calculated. In a metal it is usually some hundredths of a MJ/m³, but can be much more where an atom has a large orbital moment."]}, "run_times": {"this_property": ["r²SCAN single point with force-theorem magnetic anisotropy (14 atoms, 5×5×5 k-mesh, spin-polarised): 2.3 min on 4 vCPUs (AMD EPYC)."]}}